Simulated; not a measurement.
{"material": "Cmcm Nb₂B₃(010) on Cc BiScO₃(010)", "family": "metals on semiconductors and insulators", "design": {"substrate": "BiScO3", "film": "Nb2B3", "fit": 1}, "method": "One abrupt interface between two stoichiometric slabs in vacuum, at 0 K, with the film strained to the substrate. Indices are on the axes of each space group's standard setting. Each crystal was relaxed beforehand in r²SCAN+rVV10 in VASP. The learned potential PET-MAD ranked its faces and endings, and with D3 chose the arrangement, and but for magnetic metals and some other magnets set the film's thinning and inner displacements and each slab's far face, which DFT holds as they are. r²SCAN+rVV10 in our DFT code (PAW, 480 eV, dipole correction) relaxed up to 6 Å on each side of the interface, and the same atoms of each slab alone, for up to three pairs of endings. The values are those of the pair with the highest work of separation less the cost of its two cuts, which is the potential's less what the bare slabs gain in DFT. That pair's bare substrate is then looked up in a table, made once beforehand, of the slabs that this library's calculations relaxed for the same cut of that face. The lowest in the same cell and on the same k-mesh is taken, unless one on another mesh, or in a smaller cell that tiles this one, is clearly lower. Any with more paired anions is passed over. The table's slab is run as it stands, in this cell and on this k-mesh, and here it's 0.09 J/m² lower than the search's own. So the work of separation, the substrate's bare levels and the dipole are that slab's. The bare film is the search's own, and may not be its lowest. The field that carries the joined cell's band edges to the interface is still fitted with the search's own slab. Band edges are those of the unstrained bulk crystals in HSE06, plus any spin–orbit shift, lined up by the atoms' potentials in each slab's middle, and followed to the interface along any field there. The spin–orbit shifts of BiScO₃ are HSE06's own, on that build. They're how far the whole zone's edges move, against the mean potential, when the coupling is turned on.", "check_against_measurements": {"summary": "The barriers were compared with published measurements on 249 pairs, whatever face was measured and with a pair's two barriers related by its measured gap, and were 0.45 eV off for electrons and 0.53 for holes (root mean square), with the largest misses on wide gaps. Their differences between two substrates under one metal beat predicting none, though for electrons only narrowly without the gaps of over 5 eV, but those between two metals on one substrate didn't: they were 0.44 eV off against 0.38, though 70% of those measured at 0.2 eV or more had the right sign. The works were compared with those of 62 pairs, mostly from liquid drops on ceramics or glass and then raised by 28% (the median by which the solid metals' calculated surface energies exceed their liquids' measured surface tensions), and were 0.76 J/m² too high on average, most of all on nitrides, SiC and diamond, and their differences were worse than predicting none (1.04 against 0.54 J/m²). The dipole is unchecked. Where two metals' barriers were calculated to differ by 0.65 eV or more, the measured difference was typically a third of that, so a ranking of metals is the calculation's, and may not hold in real contacts. The 25 electron barriers that were calculated at 0.6 eV or less, with 1.5 eV or more for holes, were 0.5 eV too low on average. About a fifth of the library was added after this comparison: most of its magnets, ordered alloys and semimetals, every crystal of over 24 atoms, and those with Pr, Nd or a noble gas. Eleven electron barriers with those metals, seven of them Cr's, were then 0.77 eV off, or 0.43 without Cr on BN, which was 2.2 eV too low. Three more were stopped unfinished.", "properties": {"electron barrier": {"bar": "missed, with an error in a change of substrate of 0.63 eV, against a bar of 0.40 and 1.31 for predicting no change", "least_change_taken_as_resolved": "0.65 eV"}, "hole barrier": {"bar": "missed, with an error in a change of substrate of 0.80 eV, against a bar of 0.40 and 1.71 for predicting no change", "least_change_taken_as_resolved": "0.8 eV"}}, "failed": {"a barrier's change between two metals on one substrate": "an error of 0.44 eV, against a bar of 0.40 and 0.38 for predicting no change", "work of separation": "an error in a change of 1.04 J/m², against a bar of 0.45 and 0.54 for predicting no change"}}, "known_limit": "Against measurements of liquid metals on crystals with a gap, this method's works of separation did worse than predicting no change. They are those of ideal, clean faces, and can be many times the measured ones, above all on diamond, SiC and nitrides.", "warnings": ["Nothing tests how far the two crystals would react in time, or whether this interface could be grown. Other faces, endings or oxygen contents can give very different values."], "caution": "Some of these results are doubtful; see the notes after them.", "substrate": {"formula": "BiScO3", "space_group": "Cc", "lattice_lengths_A": [9.855, 5.791, 10.05], "face": "(010)", "cells_in_the_ending": 1, "outer_planes_before_relaxing": "O₄, Bi₂O₂ at 0.9 Å, Sc₄ at 1.3 Å, Bi₂O₂ at 1.7 Å", "on_the_relaxed_bare_face": "each element's outermost atom lies at a depth of 0.0 Å for Bi, 0.4 Å for O and 1.5 Å for Sc", "hse06_gap_eV": 3.52, "r2scan_rvv10_gap_without_spin_orbit_coupling_eV": 3.1, "spin_orbit_coupling_included": true, "bare_ionisation_energy_eV": 6.54, "bare_electron_affinity_eV": 3.03}, "film": {"formula": "Nb2B3", "space_group": "Cmcm", "lattice_lengths_A": [3.302, 19.476, 3.123], "face": "(010)", "cells_in_the_ending": 1, "outer_planes_before_relaxing": "Nb, B at 0.7 Å, B at 1.7 Å, Nb at 2.6 Å", "on_the_relaxed_bare_face": "each element's outermost atom lies at a depth of 0.0 Å for Nb and 0.7 Å for B", "note": "The lattice lengths are the unstrained crystal's, and the bare levels the strained film's.", "bare_work_function_eV": 4.13}, "fit": "9 cells of Nb₂B₃(010) on 1 of BiScO₃(010), with [100] along [100], in 94.0 Å² and 320 atoms; the film is strained by +2.0% and −0.7% in the plane and −0.1% along its normal", "values": {"electron_barrier_eV": 0.82, "hole_barrier_eV": 2.7, "work_of_separation_J_per_m2": 3.11, "shortest_distance_across_A": 2.0, "interface_dipole_eV": 0.29}, "standard_errors": {}, "definitions": {"electron_barrier_eV": "The substrate's conduction edge less the Fermi level.", "hole_barrier_eV": "The Fermi level less the substrate's valence edge.", "work_of_separation_J_per_m2": "The energy to part the interface into two relaxed slabs, with the film still strained.", "shortest_distance_across_A": "The shortest distance between an atom of the substrate and one of the film.", "interface_dipole_eV": "How far joining raises the film's levels against the substrate's, from where a common vacuum level puts them."}, "search": ["the learned potential PET-MAD, with D3's dispersion, relaxed 32 placings, and has a work of separation of 3.15 J/m² for this one, against its own bare slabs", "BiScO₃ ends, before relaxing and in one cell of its face, in O₄, Bi₂O₂ at 0.9 Å, Sc₄ at 1.3 Å, Bi₂O₂ at 1.7 Å", "Nb₂B₃ ends, before relaxing and in one cell of its face, in Nb, B at 0.7 Å, B at 1.7 Å, Nb at 2.6 Å"], "other_endings": [], "bonding": "shortest distance across 2.00 Å (Nb–O, the film's atom first); contacts within 1.17 times their covalent radii and 0.7 Å of both atoms' shortest: Nb–O 12.8 per nm² at 2.00–2.47 Å, B–Bi 1.1 per nm² at 2.70 Å, Nb–Bi 2.1 per nm² at 2.91–3.20 Å", "structure": {"cell_A": [[9.855, 0.0, 0.0], [3.164, 9.539, 0.0], [0.0, 0.0, 53.76]], "symbols": "O O O O O O Bi Bi Sc Sc Sc Sc Bi Bi O O O O O O O O O O O O Bi Bi Sc Sc Sc Sc Bi Bi O O O O O O O O O O O O Bi Bi Sc Sc Sc Sc Bi Bi O O O O O O O O O O O O Bi Bi Sc Sc Sc Sc Bi Bi O O O O O O O O O O O O Bi Bi Sc Sc Sc Sc Bi Bi O O O O O O O O O O O O Bi Bi Sc Sc Sc Sc Bi Bi O O O O O O O O O O O O Bi Bi Sc Sc Sc Sc Bi Bi O O O O O O Nb B B Nb B B Nb B B Nb Nb B B Nb B B Nb B B Nb Nb B B Nb B B Nb B B Nb Nb B B Nb B B Nb B B Nb Nb B B Nb B B Nb B B Nb Nb B B Nb B B Nb B B Nb Nb B B Nb B B Nb B B Nb Nb B B Nb B B Nb B B Nb Nb B B Nb B B Nb B B Nb Nb B B Nb B B Nb B B Nb Nb B B Nb B B Nb B B Nb Nb B B Nb B B Nb B B Nb Nb B B Nb B B Nb B B Nb Nb B B Nb B B Nb B B Nb Nb B B Nb B B Nb B B Nb Nb B B Nb B B Nb B B Nb Nb B B Nb B B Nb B B Nb Nb B B Nb B B Nb B B Nb", "substrate_atoms": 140, "positions_from_the_learned_potential_A": [[7.74, 7.41, 7.41], [2.59, 7.51, 7.46], [5.26, 9.18, 7.78], [6.7, 0.19, 7.75], [3.4, 2.34, 8.21], [6.53, 4.52, 8.46], [7.87, 9.28, 8.26], [4.43, 7.35, 8.3], [4.74, 3.57, 8.93], [7.9, 6.06, 8.79], [1.8, 1.29, 8.86], [11.24, 8.62, 8.6], [7.83, 2.64, 9.0], [11.28, 4.93, 9.13], [9.55, 0.69, 9.1], [10.02, 6.95, 9.2], [3.65, 4.88, 9.94], [9.03, 4.47, 9.6], [5.85, 2.31, 10.01], [1.3, 2.96, 10.12], [3.16, 7.68, 10.19], [7.55, 7.34, 10.35], [10.59, 9.2, 10.62], [2.15, 0.26, 10.57], [8.32, 2.32, 11.17], [11.11, 5.44, 11.25], [9.8, 0.09, 11.16], [9.66, 7.33, 11.31], [9.81, 3.66, 11.58], [3.26, 6.06, 11.61], [6.54, 1.27, 11.67], [6.41, 8.46, 11.7], [3.12, 2.5, 11.94], [6.53, 4.78, 12.04], [4.63, 0.48, 12.05], [5.16, 6.8, 12.09], [8.57, 4.82, 12.85], [3.68, 4.45, 12.87], [1.12, 2.53, 12.88], [6.08, 2.87, 12.92], [7.66, 7.64, 13.26], [2.7, 7.3, 13.3], [5.27, 9.22, 13.31], [6.99, 0.05, 13.33], [3.53, 2.05, 14.14], [6.17, 5.29, 14.14], [4.95, 0.03, 14.19], [4.72, 7.3, 14.2], [4.84, 3.66, 14.51], [8.11, 6.05, 14.53], [1.6, 1.28, 14.55], [11.35, 8.43, 14.57], [8.06, 2.53, 14.87], [1.6, 4.8, 14.89], [9.52, 0.52, 14.94], [10.04, 6.82, 14.94], [3.64, 4.82, 15.74], [8.61, 4.45, 15.76], [6.05, 2.53, 15.78], [1.15, 2.87, 15.82], [2.73, 7.64, 16.15], [7.63, 7.3, 16.2], [10.19, 9.22, 16.21], [2.06, 0.05, 16.23], [8.46, 2.05, 17.03], [11.1, 5.29, 17.04], [0.02, 0.03, 17.08], [9.65, 7.3, 17.1], [9.77, 3.66, 17.4], [3.18, 6.05, 17.43], [6.53, 1.28, 17.44], [6.43, 8.43, 17.46], [3.14, 2.53, 17.77], [6.53, 4.8, 17.78], [4.59, 0.52, 17.83], [5.11, 6.82, 17.83], [8.57, 4.82, 18.64], [3.68, 4.45, 18.66], [1.12, 2.53, 18.67], [6.08, 2.87, 18.72], [7.66, 7.64, 19.05], [2.7, 7.3, 19.09], [5.27, 9.22, 19.1], [6.99, 0.05, 19.13], [3.53, 2.05, 19.93], [6.17, 5.29, 19.93], [4.95, 0.03, 19.98], [4.72, 7.3, 20.0], [4.84, 3.66, 20.3], [8.11, 6.05, 20.32], [1.6, 1.28, 20.34], [11.35, 8.43, 20.36], [8.06, 2.53, 20.66], [1.6, 4.8, 20.68], [9.52, 0.52, 20.73], [10.04, 6.82, 20.73], [3.64, 4.82, 21.53], [8.61, 4.45, 21.56], [6.05, 2.53, 21.57], [1.15, 2.87, 21.61], [2.81, 7.62, 21.82], [7.65, 7.45, 21.92], [10.37, 9.21, 22.17], [2.14, 0.35, 22.19], [8.48, 2.09, 22.85], [11.14, 5.24, 22.81], [12.84, 9.51, 22.9], [9.61, 7.25, 22.92], [9.79, 3.7, 23.16], [3.15, 6.16, 23.27], [6.46, 1.26, 23.29], [6.51, 8.48, 23.45], [3.03, 2.29, 23.0], [6.1, 4.98, 23.49], [4.53, 0.71, 23.55], [5.09, 6.92, 23.34], [8.81, 4.69, 24.61], [4.02, 4.42, 24.35], [1.3, 2.39, 24.41], [6.22, 2.87, 24.59], [7.85, 7.53, 24.65], [12.12, 7.55, 24.52], [5.39, 9.2, 25.19], [7.51, 0.49, 25.02], [3.16, 2.35, 27.02], [6.3, 5.39, 25.57], [7.94, 9.14, 27.04], [5.0, 7.2, 26.29], [4.77, 3.35, 25.95], [8.22, 6.06, 25.94], [1.58, 1.33, 26.08], [11.42, 8.55, 26.02], [8.1, 2.67, 25.74], [11.67, 5.52, 26.78], [3.19, 9.29, 27.14], [9.99, 7.1, 26.72], [4.77, 4.58, 27.47], [8.2, 4.45, 27.35], [6.42, 2.53, 27.27], [10.06, 2.46, 27.3], [4.8, 9.08, 46.35], [3.26, 1.13, 45.65], [6.45, 9.09, 44.71], [1.62, 1.14, 43.8], [6.45, 9.09, 42.92], [3.26, 1.14, 42.03], [4.81, 9.09, 41.15], [3.26, 1.14, 40.25], [6.45, 9.09, 39.28], [1.62, 1.14, 38.55], [6.45, 9.09, 36.71], [1.62, 1.14, 35.98], [4.8, 9.09, 35.01], [3.26, 1.14, 34.11], [4.8, 9.08, 33.24], [1.61, 1.13, 32.35], [3.15, 9.08, 31.45], [1.62, 1.14, 30.55], [4.83, 9.11, 29.65], [9.84, 1.09, 28.79], [8.09, 9.08, 46.35], [6.55, 1.13, 45.65], [9.73, 9.09, 44.71], [4.91, 1.14, 43.8], [9.73, 9.09, 42.92], [6.55, 1.14, 42.03], [8.09, 9.09, 41.15], [6.55, 1.14, 40.25], [9.73, 9.09, 39.28], [4.9, 1.14, 38.55], [9.73, 9.09, 36.71], [4.9, 1.14, 35.98], [8.09, 9.09, 35.01], [6.55, 1.14, 34.11], [8.09, 9.08, 33.24], [4.92, 1.13, 32.35], [6.45, 9.08, 31.45], [4.91, 1.13, 30.55], [8.09, 9.1, 29.66], [3.26, 1.26, 28.86], [11.38, 9.08, 46.35], [9.83, 1.13, 45.65], [3.16, 9.09, 44.71], [8.19, 1.14, 43.8], [3.16, 9.09, 42.92], [9.83, 1.14, 42.03], [11.38, 9.09, 41.15], [9.83, 1.14, 40.25], [3.16, 9.09, 39.28], [8.19, 1.14, 38.55], [3.16, 9.09, 36.71], [8.19, 1.14, 35.98], [11.38, 9.09, 35.01], [9.83, 1.14, 34.11], [11.37, 9.08, 33.23], [8.19, 1.13, 32.34], [9.74, 9.07, 31.45], [8.19, 1.11, 30.54], [11.33, 9.07, 29.61], [6.53, 1.22, 28.83], [4.89, 2.72, 46.35], [6.51, 4.31, 45.65], [6.53, 2.73, 44.71], [4.87, 4.32, 43.8], [6.53, 2.73, 42.92], [6.51, 4.31, 42.03], [4.89, 2.73, 41.15], [6.51, 4.32, 40.25], [6.53, 2.73, 39.28], [4.86, 4.32, 38.55], [6.53, 2.73, 36.71], [4.86, 4.32, 35.98], [4.89, 2.73, 35.01], [6.51, 4.32, 34.11], [4.9, 2.73, 33.24], [4.87, 4.32, 32.35], [3.25, 2.74, 31.48], [4.88, 4.34, 30.55], [4.9, 2.72, 29.73], [3.33, 4.2, 28.86], [8.17, 2.72, 46.35], [9.79, 4.31, 45.65], [9.81, 2.73, 44.71], [8.15, 4.32, 43.8], [9.81, 2.73, 42.92], [9.79, 4.31, 42.03], [8.17, 2.73, 41.15], [9.79, 4.32, 40.25], [9.81, 2.73, 39.28], [8.15, 4.32, 38.55], [9.81, 2.73, 36.71], [8.15, 4.32, 35.98], [8.17, 2.73, 35.01], [9.79, 4.32, 34.11], [8.17, 2.73, 33.24], [8.16, 4.32, 32.33], [6.55, 2.75, 31.45], [8.17, 4.32, 30.5], [8.18, 2.7, 29.71], [6.52, 4.27, 28.69], [1.6, 2.72, 46.35], [3.22, 4.31, 45.65], [3.24, 2.73, 44.71], [1.58, 4.32, 43.8], [3.24, 2.73, 42.92], [3.22, 4.31, 42.03], [1.6, 2.73, 41.15], [3.22, 4.32, 40.25], [3.24, 2.73, 39.28], [1.58, 4.32, 38.55], [3.24, 2.73, 36.71], [1.58, 4.32, 35.98], [1.6, 2.73, 35.01], [3.22, 4.32, 34.11], [1.6, 2.73, 33.24], [1.57, 4.32, 32.34], [9.81, 2.73, 31.46], [1.57, 4.32, 30.53], [1.61, 2.73, 29.73], [9.76, 4.13, 28.72], [4.85, 5.9, 46.35], [6.47, 7.49, 45.65], [6.49, 5.91, 44.71], [4.83, 7.5, 43.8], [6.49, 5.91, 42.92], [6.47, 7.49, 42.03], [4.85, 5.91, 41.15], [6.47, 7.5, 40.25], [6.49, 5.91, 39.28], [4.82, 7.5, 38.55], [6.49, 5.91, 36.71], [4.82, 7.5, 35.98], [4.85, 5.91, 35.01], [6.47, 7.5, 34.11], [4.84, 5.91, 33.23], [4.82, 7.5, 32.35], [3.19, 5.9, 31.44], [4.8, 7.51, 30.55], [4.84, 5.94, 29.69], [3.2, 7.59, 28.8], [8.13, 5.9, 46.35], [9.75, 7.49, 45.65], [9.77, 5.91, 44.71], [8.11, 7.5, 43.8], [9.77, 5.91, 42.92], [9.75, 7.49, 42.03], [8.13, 5.91, 41.15], [9.75, 7.5, 40.25], [9.77, 5.91, 39.28], [8.11, 7.5, 38.55], [9.77, 5.91, 36.71], [8.11, 7.5, 35.98], [8.13, 5.91, 35.01], [9.75, 7.5, 34.11], [8.14, 5.9, 33.23], [8.11, 7.49, 32.34], [6.49, 5.91, 31.44], [8.11, 7.5, 30.54], [8.12, 5.92, 29.63], [6.45, 7.5, 28.88], [11.42, 5.9, 46.35], [3.18, 7.49, 45.65], [3.2, 5.91, 44.71], [11.4, 7.5, 43.8], [3.2, 5.91, 42.92], [3.18, 7.49, 42.03], [11.42, 5.91, 41.15], [3.18, 7.5, 40.25], [3.2, 5.91, 39.28], [11.39, 7.5, 38.55], [3.2, 5.91, 36.71], [11.39, 7.5, 35.98], [11.42, 5.91, 35.01], [3.18, 7.5, 34.11], [11.41, 5.91, 33.23], [11.39, 7.49, 32.32], [9.79, 5.9, 31.41], [11.4, 7.47, 30.48], [11.42, 5.85, 29.58], [9.73, 7.48, 28.8]], "relaxed_positions_A": [[7.74, 7.41, 7.41], [2.59, 7.51, 7.46], [5.26, 9.18, 7.78], [6.7, 0.19, 7.75], [3.4, 2.34, 8.21], [6.53, 4.52, 8.46], [7.87, 9.28, 8.26], [4.43, 7.35, 8.3], [4.74, 3.57, 8.93], [7.9, 6.06, 8.79], [1.8, 1.29, 8.86], [11.24, 8.62, 8.6], [7.83, 2.64, 9.0], [11.28, 4.93, 9.13], [9.55, 0.69, 9.1], [10.02, 6.95, 9.2], [3.65, 4.88, 9.94], [9.03, 4.47, 9.6], [5.85, 2.31, 10.01], [1.3, 2.96, 10.12], [3.16, 7.68, 10.19], [7.55, 7.34, 10.35], [10.59, 9.2, 10.62], [2.15, 0.26, 10.57], [8.32, 2.32, 11.17], [11.11, 5.44, 11.25], [9.8, 0.09, 11.16], [9.66, 7.33, 11.31], [9.81, 3.66, 11.58], [3.26, 6.06, 11.61], [6.54, 1.27, 11.67], [6.41, 8.46, 11.7], [3.12, 2.5, 11.94], [6.53, 4.78, 12.04], [4.63, 0.48, 12.05], [5.16, 6.8, 12.09], [8.57, 4.82, 12.85], [3.68, 4.45, 12.87], [1.12, 2.53, 12.88], [6.08, 2.87, 12.92], [7.66, 7.64, 13.26], [2.7, 7.3, 13.3], [5.27, 9.22, 13.31], [6.99, 0.05, 13.33], [3.53, 2.05, 14.14], [6.17, 5.29, 14.14], [4.95, 0.03, 14.19], [4.72, 7.3, 14.2], [4.84, 3.66, 14.51], [8.11, 6.05, 14.53], [1.6, 1.28, 14.55], [11.35, 8.43, 14.57], [8.06, 2.53, 14.87], [1.6, 4.8, 14.89], [9.52, 0.52, 14.94], [10.04, 6.82, 14.94], [3.64, 4.82, 15.74], [8.61, 4.45, 15.76], [6.05, 2.53, 15.78], [1.15, 2.87, 15.82], [2.73, 7.64, 16.15], [7.63, 7.3, 16.2], [10.19, 9.22, 16.21], [2.06, 0.05, 16.23], [8.46, 2.05, 17.03], [11.1, 5.29, 17.04], [0.02, 0.03, 17.08], [9.65, 7.3, 17.1], [9.77, 3.66, 17.4], [3.18, 6.05, 17.43], [6.53, 1.28, 17.44], [6.43, 8.43, 17.46], [3.14, 2.53, 17.77], [6.53, 4.8, 17.78], [4.59, 0.52, 17.83], [5.11, 6.82, 17.83], [8.57, 4.82, 18.64], [3.68, 4.45, 18.66], [1.12, 2.53, 18.67], [6.08, 2.87, 18.72], [7.66, 7.64, 19.05], [2.7, 7.3, 19.09], [5.27, 9.22, 19.1], [6.99, 0.05, 19.13], [3.53, 2.05, 19.93], [6.17, 5.29, 19.93], [4.95, 0.03, 19.98], [4.72, 7.3, 20.0], [4.84, 3.66, 20.3], [8.11, 6.05, 20.32], [1.6, 1.28, 20.34], [11.35, 8.43, 20.36], [8.06, 2.53, 20.66], [1.6, 4.8, 20.68], [9.52, 0.52, 20.73], [10.04, 6.82, 20.73], [3.64, 4.82, 21.53], [8.61, 4.45, 21.56], [6.05, 2.53, 21.57], [1.15, 2.87, 21.61], [2.8, 7.6, 21.81], [7.63, 7.37, 21.96], [10.43, 9.19, 22.2], [2.16, 0.34, 22.16], [8.45, 2.1, 22.82], [11.12, 5.27, 22.79], [12.72, 9.49, 22.92], [9.64, 7.21, 22.91], [9.79, 3.69, 23.18], [3.12, 6.17, 23.3], [6.45, 1.27, 23.28], [6.45, 8.44, 23.35], [2.96, 2.2, 23.04], [6.04, 4.96, 23.48], [4.55, 0.63, 23.43], [5.05, 6.93, 23.35], [8.92, 4.78, 24.62], [4.01, 4.49, 24.39], [1.2, 2.33, 24.39], [6.13, 2.85, 24.56], [7.75, 7.62, 24.77], [12.04, 7.59, 24.47], [5.58, 9.3, 25.21], [7.56, 0.57, 24.99], [3.25, 2.09, 26.88], [6.42, 5.31, 25.53], [7.65, 9.2, 26.33], [5.06, 6.95, 26.47], [4.73, 3.36, 25.95], [8.32, 6.07, 26.01], [1.47, 1.3, 26.1], [11.39, 8.6, 26.03], [8.04, 2.75, 25.77], [11.55, 5.73, 26.99], [3.15, 9.47, 27.12], [9.53, 7.86, 26.74], [4.8, 4.68, 27.43], [8.11, 4.49, 27.37], [6.36, 2.48, 27.24], [10.03, 2.59, 27.28], [4.82, 9.22, 46.41], [3.28, 1.27, 45.72], [6.46, 9.22, 44.77], [1.64, 1.27, 43.86], [6.46, 9.22, 42.98], [3.28, 1.27, 42.09], [4.82, 9.23, 41.21], [3.28, 1.28, 40.31], [6.46, 9.22, 39.34], [1.63, 1.28, 38.62], [6.46, 9.23, 36.77], [1.63, 1.28, 36.04], [4.82, 9.23, 35.08], [3.28, 1.28, 34.17], [4.82, 9.23, 33.27], [1.63, 1.27, 32.39], [3.18, 9.22, 31.49], [1.64, 1.29, 30.56], [4.84, 9.28, 29.67], [9.84, 1.25, 28.8], [8.1, 9.22, 46.41], [6.56, 1.27, 45.72], [9.75, 9.22, 44.77], [4.92, 1.27, 43.86], [9.75, 9.22, 42.98], [6.56, 1.27, 42.09], [8.11, 9.23, 41.21], [6.56, 1.28, 40.31], [9.75, 9.22, 39.34], [4.92, 1.28, 38.62], [9.75, 9.23, 36.77], [4.92, 1.28, 36.04], [8.1, 9.23, 35.08], [6.56, 1.28, 34.17], [8.1, 9.22, 33.28], [4.92, 1.27, 32.4], [6.47, 9.23, 31.5], [4.91, 1.27, 30.58], [8.14, 9.27, 29.63], [3.28, 1.36, 28.87], [11.39, 9.22, 46.41], [9.85, 1.27, 45.72], [3.18, 9.22, 44.77], [8.21, 1.27, 43.86], [3.18, 9.22, 42.98], [9.85, 1.27, 42.09], [11.39, 9.23, 41.21], [9.85, 1.28, 40.31], [3.18, 9.22, 39.34], [8.2, 1.28, 38.62], [3.17, 9.23, 36.77], [8.2, 1.28, 36.04], [11.39, 9.23, 35.08], [9.85, 1.28, 34.17], [11.4, 9.22, 33.28], [8.2, 1.27, 32.39], [9.76, 9.21, 31.5], [8.2, 1.25, 30.57], [11.32, 9.24, 29.64], [6.53, 1.37, 28.89], [4.9, 2.86, 46.41], [6.52, 4.45, 45.72], [6.54, 2.86, 44.77], [4.88, 4.45, 43.86], [6.54, 2.87, 42.98], [6.52, 4.45, 42.09], [4.9, 2.87, 41.21], [6.52, 4.46, 40.31], [6.54, 2.87, 39.34], [4.88, 4.46, 38.62], [6.54, 2.87, 36.77], [4.88, 4.46, 36.04], [4.9, 2.87, 35.08], [6.52, 4.46, 34.17], [4.91, 2.87, 33.28], [4.88, 4.46, 32.4], [3.26, 2.88, 31.52], [4.89, 4.48, 30.6], [4.9, 2.87, 29.75], [3.35, 4.44, 28.9], [8.18, 2.86, 46.41], [9.81, 4.45, 45.72], [9.83, 2.86, 44.77], [8.17, 4.45, 43.86], [9.83, 2.87, 42.98], [9.81, 4.45, 42.09], [8.19, 2.87, 41.21], [9.81, 4.46, 40.31], [9.83, 2.87, 39.34], [8.16, 4.46, 38.62], [9.83, 2.87, 36.77], [8.16, 4.46, 36.04], [8.18, 2.87, 35.08], [9.81, 4.46, 34.17], [8.19, 2.87, 33.28], [8.17, 4.46, 32.38], [6.55, 2.88, 31.49], [8.18, 4.46, 30.54], [8.16, 2.82, 29.74], [6.5, 4.43, 28.74], [1.61, 2.86, 46.41], [3.24, 4.45, 45.72], [3.26, 2.86, 44.77], [1.6, 4.45, 43.86], [3.26, 2.87, 42.98], [3.24, 4.45, 42.09], [1.62, 2.87, 41.21], [3.24, 4.46, 40.31], [3.26, 2.87, 39.34], [1.59, 4.46, 38.62], [3.26, 2.87, 36.77], [1.59, 4.46, 36.04], [1.61, 2.87, 35.08], [3.24, 4.46, 34.17], [1.61, 2.87, 33.28], [1.59, 4.46, 32.39], [9.83, 2.87, 31.49], [1.58, 4.46, 30.57], [1.65, 2.88, 29.71], [9.72, 4.26, 28.76], [4.86, 6.04, 46.41], [6.48, 7.63, 45.72], [6.5, 6.04, 44.77], [4.84, 7.63, 43.86], [6.5, 6.04, 42.98], [6.48, 7.63, 42.09], [4.86, 6.05, 41.21], [6.48, 7.64, 40.31], [6.5, 6.04, 39.34], [4.84, 7.64, 38.62], [6.5, 6.05, 36.77], [4.84, 7.64, 36.04], [4.86, 6.05, 35.08], [6.48, 7.64, 34.17], [4.86, 6.05, 33.27], [4.84, 7.64, 32.38], [3.21, 6.05, 31.49], [4.83, 7.66, 30.55], [4.87, 6.08, 29.72], [3.19, 7.77, 28.83], [8.14, 6.04, 46.41], [9.77, 7.63, 45.72], [9.79, 6.04, 44.77], [8.13, 7.63, 43.86], [9.79, 6.04, 42.98], [9.77, 7.63, 42.09], [8.15, 6.05, 41.21], [9.77, 7.64, 40.31], [9.79, 6.04, 39.34], [8.12, 7.64, 38.62], [9.79, 6.05, 36.77], [8.12, 7.64, 36.04], [8.14, 6.05, 35.08], [9.77, 7.64, 34.17], [8.15, 6.04, 33.27], [8.13, 7.64, 32.38], [6.51, 6.05, 31.47], [8.14, 7.65, 30.54], [8.14, 6.05, 29.63], [6.48, 7.69, 28.9], [11.43, 6.04, 46.41], [3.2, 7.63, 45.72], [3.22, 6.04, 44.77], [11.41, 7.63, 43.86], [3.22, 6.04, 42.98], [3.2, 7.63, 42.09], [11.43, 6.05, 41.21], [3.2, 7.64, 40.31], [3.22, 6.04, 39.34], [11.41, 7.64, 38.62], [3.22, 6.05, 36.77], [11.41, 7.64, 36.04], [11.43, 6.05, 35.08], [3.2, 7.64, 34.17], [11.43, 6.05, 33.28], [11.42, 7.64, 32.38], [9.79, 6.04, 31.47], [11.41, 7.62, 30.52], [11.44, 6.02, 29.67], [9.76, 7.64, 28.82]], "largest_force_eV_per_A": 0.066}, "notes_on_the_results": {"warnings": ["The crystals have begun to react or mix, and the values include that. These atoms have lost at least half of their shortest bonds to their own crystal, and are bonded to the other: 1 Bi of BiScO₃ (from O to B).", "Alone, the slab of BiScO₃ has rearranged, moving an atom of Bi by 1.4 Å. Its bare levels are that slab's, and the work is measured against it.", "The method joins the film to the table's slab again only where under 0.5 J/m² of work is left, so this joined cell is the search's own, and may not be the lowest. A lower one would have a higher work, and could have another line-up and dipole.", "The comparison with measurements had each search's own bare slabs and joined cell, so it doesn't test a work that is found this way.", "The comparison with measurements had no search of the whole zone, and took every spin–orbit shift from r²SCAN, so it doesn't test how the edges of BiScO₃ are found here."]}, "run_times": ["structure search with the learned potential PET-MAD and D3 (320 atoms): 1,229 s on 16 vCPUs (AMD EPYC).", "r²SCAN+rVV10 potentials and edges of a bulk crystal in our DFT code (20 atoms): 12 s on 16 vCPUs (AMD EPYC).", "HSE06 band edges of a bulk crystal in our DFT code (20 atoms): 8 s on 60 vCPUs (AMD EPYC).", "r²SCAN+rVV10 relaxation of a slab in our DFT code, 2 runs (140 to 320 atoms): 96 to 2,062 s each on 16 vCPUs (AMD EPYC).", "r²SCAN+rVV10 single point of a slab in our DFT code (320 atoms): 1,373 s on 60 vCPUs (AMD EPYC).", "r²SCAN+rVV10 single point of a slab in our DFT code (140 atoms): 213 s on 16 vCPUs (AMD EPYC).", "r²SCAN+rVV10 relaxation of a slab in our DFT code (180 atoms): 595 s on 16 vCPUs (AMD EPYC).", "r²SCAN+rVV10 single point of a slab in our DFT code (180 atoms): 544 s on 16 vCPUs (AMD EPYC).", "r²SCAN+rVV10 single point of the table's slab in our DFT code (140 atoms): 225 s on 16 vCPUs (AMD EPYC).", "HSE06 band edges of BiScO₃, at listed points and over the zone, in our DFT code (20 atoms): 48 s on 16 vCPUs (Intel Xeon).", "HSE06 band edges of BiScO₃ over the zone, without and with spin–orbit coupling, each started from r²SCAN, in our DFT code (20 atoms): 552 s on 16 vCPUs (Intel Xeon)."]}